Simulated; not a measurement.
{"property": "local vibrational modes of a defect", "host": "wurtzite GaN", "formula": "GaN", "defect": "P on a site of N paired with a vacancy of N", "symbol": "P_N–v_N", "charge": "+3", "space_group_of_the_host": "P6_3mc", "series": ["Local modes of P on a site of N paired with another defect, in wurtzite GaN", "Local modes of P_N–v_N in wurtzite GaN, by charge", "Local modes of P_N–v_N(+3) across hosts"], "method": "Every value is calculated by DFT, and not measured, in the plane-wave PAW program VASP 6.6.1, and is in the meta-GGA r²SCAN unless it's under another method's name. The cell has 72 sites, on the lattice of r²SCAN in our DFT code, with one mean-value k-point, a cutoff of 500 eV and the PAW files Ga_d_GW, N_GW_new and P_GW. Its charge has a uniform background, and its forces no correction for that. Each run began with a rough one in PBEsol, from neutral atoms, whose mismatch in charge can set off a BRMIX warning there. The form and spin that it starts from were the lowest at this charge in HSE06, in a search of many sites, shapes and spins in our DFT code, on an earlier build, in which this charge is stable for some Fermi levels. That leaves out states whose carrier spreads into the host's bands. Such a search misses a lower form in about 4% of cases. r²SCAN relaxed that start, and moved the light atom (P#1) by ±0.02 Å along three axes. The other force constants began as the perfect supercell's in r²SCAN, with guessed springs for new bonds. Those that a local mode needs were then calculated, by further moves along it, until at least 95% of it lay along calculated moves. That analysis is by our own code. To compare methods, the screened hybrid HSE06 and the GGAs PBEsol and RPBE were each set to relax the defect in that cell, and to move it there along the highest of those modes, up to three (only the highest of a degenerate set), allowing for a small change in their shape. All keep that one lattice. Each method's own would change its values. There is no dispersion term, spin–orbit coupling, temperature or zero-point expansion of the lattice.", "lab_check": "For modes of heavier atoms, r²SCAN passed a check against 45 measured lines in semiconductors, with none in an oxide. It found no mode for one. Its harmonic values of the rest were 2.0% off on average and 9% at worst, and its changes between defects in one host were 8% off, with the right sign in 269 of the 270 that were over 3%. HSE06 was about 2% off, and PBEsol and RPBE 3 to 4% too low. Over both H and heavier atoms, 45 isotope shifts were 4.6% off. Most of the measured lines were read in abstracts, reviews and tables, and no mode in a gap of the host's bands was among them.", "known_error": "In 95 defects in oxides, nitrides and other crystals with wide gaps, a cell of about twice this size changed local modes by 0.5% on average and 2.6% at most, but for one that relaxed otherwise. A 2×2×2 k-mesh changed those of about 120 defects by 0.2% on average and 3% at most. Harder PAW files at 950 eV changed 115 defects' modes by 0.5% on average and 7% at most. Moving every atom changed three defects' by at most 0.2%. A mode near a band's edge can count as local in one cell and not in another, and one can be missed if it's weakly localised, above all in a gap, or if it lies mostly on a displaced neighbour. Under 1,000 cm⁻¹ HSE06's values, which come from its forces, are now and then rough. ", "definitions": "A local mode here lies outside the perfect crystal's phonon bands (over 1% above their top, or in a gap and 2.5% clear of them), and has at least 30% of its kinetic energy on the light atoms and their neighbours. The defect's other atoms may have modes of their own, which are given apart, and only where they were calculated and lie over 2% above the bands. The point group is that of the atoms within about 3 Å of the defect, to 0.05 Å. Modes that it makes degenerate are given as one, at their mean, since the cell's shape and its k-points can split them, and can lower the point group too. Wavenumbers are harmonic unless they're called anharmonic, and are for each element's commonest isotope. Whether a mode shows in infrared absorption or Raman scattering isn't calculated. A light atom's force constants and own wavenumbers are with every other atom held, along its three principal axes, and aren't lines of a spectrum. Its quartiles are those of the wavenumbers among which its kinetic energy along that axis is shared once all atoms move. Inside the host's bands these are rough, since they rest mostly on the perfect crystal's force constants, and are no sharp lines. A small v is a vacancy.", "notes": ["In the search this charge was not stable in r²SCAN, so it may not occur in equilibrium."], "structure_in_r²SCAN": {"shape": "One P lies on a 4-fold site of N, with 4 Ga at 2.18 to 2.25 Å. A 4-fold site of N is empty, 3.04 Å from the P.", "point_group": "Cs", "atoms_Å": {"P#1": "0.000 0.000 0.000", "Ga#2": "-0.408 -0.229 -2.126", "Ga#3": "1.764 1.001 0.842", "Ga#4": "-1.871 0.972 0.778", "Ga#5": "-0.086 -2.111 0.765", "N#6": "1.493 2.710 -5.084", "N#7": "3.100 3.599 -2.505"}, "largest_force_left_eV/Å": 0.007}, "electrons_in_r²SCAN": {"net_spin_μB": 0, "least_gap_within_one_spin_at_the_k_point_eV": 1.66, "energies_of_other_net_spins_above_it_unrelaxed_eV": {"2 μB": 1.54}}, "top_of_the_host's_phonon_bands_in_r²SCAN": "742 cm⁻¹, from the force constants of a perfect cell of 156 sites. Those lack the long-range field of the longest longitudinal optical waves, which may lie higher, or in a gap. Without that field a gap among the optical bands can also close, and a mode in it then isn't listed.", "local_modes": [{"r²SCAN_wavenumber_cm⁻¹": 513, "degeneracy": 1, "lies": "in the gap between the host's phonon bands, from 342 to 538 cm⁻¹", "shares_of_its_kinetic_energy": {"P#1": 0.45, "N#7": 0.14, "N#6": 0.07, "Ga#2": 0.06, "Ga#3": 0.06}, "moves_for_a_longest_of_1": {"P#1": "-0.60 -0.33 -0.73", "Ga#2": "0.08 0.04 0.23", "Ga#3": "0.20 0.10 0.12", "N#6": "-0.02 0.06 -0.56", "N#7": "-0.08 -0.78 -0.22"}, "changes_of_bonds_with_those_moves": {"P#1–Ga#2": -1.11, "P#1–Ga#3": 1.16, "P#1–Ga#5": -0.1, "P#1–Ga#4": -0.12}, "direction_of_P#1's_move": "43° from the c axis", "isotopes_in_r²SCAN": [{"change": "¹⁵N in place of ¹⁴N at N#7", "no_value": "It then mixes with other modes, or no longer counts as local."}], "by_method_cm⁻¹": {"r²SCAN": 513, "HSE06": 510, "PBEsol": 496, "RPBE": 502}, "methods'_range_as_%_of_their_mean": 3.4}, {"r²SCAN_wavenumber_cm⁻¹": 430, "degeneracy": 1, "lies": "in the gap between the host's phonon bands, from 342 to 538 cm⁻¹", "shares_of_its_kinetic_energy": {"P#1": 0.73, "Ga#4": 0.12, "Ga#5": 0.11}, "moves_for_a_longest_of_1": {"P#1": "0.53 -0.85 -0.04", "Ga#4": "-0.23 0.14 0.08", "Ga#5": "-0.01 0.25 -0.07"}, "changes_of_bonds_with_those_moves": {"P#1–Ga#5": -1.03, "P#1–Ga#4": 1.1}, "direction_of_P#1's_move": "88° from the c axis", "by_method_cm⁻¹": {"r²SCAN": 430, "HSE06": 426, "PBEsol": 416, "RPBE": 420}, "methods'_range_as_%_of_their_mean": 3.3}, {"r²SCAN_wavenumber_cm⁻¹": 424, "degeneracy": 1, "lies": "in the gap between the host's phonon bands, from 342 to 538 cm⁻¹", "shares_of_its_kinetic_energy": {"P#1": 0.68, "Ga#2": 0.09, "Ga#5": 0.07, "Ga#3": 0.06, "Ga#4": 0.06}, "moves_for_a_longest_of_1": {"P#1": "0.59 0.40 -0.70", "Ga#2": "0.05 0.03 0.23", "Ga#3": "-0.16 -0.09 -0.04", "Ga#4": "-0.16 0.06 0.09", "Ga#5": "-0.03 -0.19 0.09"}, "changes_of_bonds_with_those_moves": {"P#1–Ga#2": -0.78, "P#1–Ga#3": -0.57, "P#1–Ga#5": 0.85, "P#1–Ga#4": 0.75}, "direction_of_P#1's_move": "45° from the c axis", "by_method_cm⁻¹": {"r²SCAN": 424, "HSE06": 421, "PBEsol": 411, "RPBE": 416}, "methods'_range_as_%_of_their_mean": 3.1}], "light_atoms_in_r²SCAN": [{"atom": "P#1", "neighbours_Å": {"Ga#2": 2.176, "Ga#3": 2.196, "Ga#5": 2.247, "Ga#4": 2.247}, "principal_axes": [{"axis": "-0.61 -0.35 -0.71", "force_constant_eV/Å²": 25.8, "own_wavenumber_cm⁻¹": 476, "quartiles_cm⁻¹": [510, 510, 510]}, {"axis": "0.50 -0.87 0.00", "force_constant_eV/Å²": 17.5, "own_wavenumber_cm⁻¹": 392, "quartiles_cm⁻¹": [430, 430, 430]}, {"axis": "-0.62 -0.36 0.70", "force_constant_eV/Å²": 16.1, "own_wavenumber_cm⁻¹": 376, "quartiles_cm⁻¹": [250, 420, 420]}]}], "bonds_by_method_Å": {"mean from P#1 to Ga#2, Ga#3, Ga#5 and Ga#4": {"r²SCAN": 2.216, "HSE06": 2.222, "PBEsol": 2.22, "RPBE": 2.222}}, "host_crystal": {"primitive_cell_Å": ["3.1839 0.0000 0.0000", "-1.5920 2.7574 0.0000", "0.0000 0.0000 5.1846"], "supercell_matrices": {"72 sites": [[-2, 1, 1], [2, -1, 1], [3, 3, 1]]}}, "run_times": ["r²SCAN relaxation, force constants and local modes, in VASP, in the small cell (71 atoms): 4,671 s on 16 vCPUs (AMD EPYC).", "HSE06 relaxation and displacements, in VASP, in the small cell (71 atoms): 2,745 s on 32 vCPUs (Intel Xeon).", "PBEsol relaxation and displacements, in VASP, in the small cell (71 atoms): 574 s on 16 vCPUs (AMD EPYC).", "RPBE relaxation and displacements, in VASP, in the small cell (71 atoms): 647 s on 16 vCPUs (Intel Xeon).", "r²SCAN single point at another spin, in VASP, in the small cell (71 atoms): 285 s on 16 vCPUs (AMD EPYC)."]}